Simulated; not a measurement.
{"reaction": "In(CH3)I2 + HI → InI3 + CH4", "what": "Protolysis in the gas: the I of HI takes the place of CH3 on In, and that leaves with its H.", "about": "One reaction of two uncharged molecules in the gas. The first is a precursor for atomic layer or chemical vapour deposition, a fragment of one or the product of its earlier exchanges, and the other a co-reactant, etchant, by-product or radical that it may meet. Such reactions run where doses overlap, and are only analogues of those on a surface. The reaction was listed by rule, so the same pair may react faster in another way, and its molecules may never have been made. Each is taken as a monomer, though some, such as BH3 and many of Al's, dimerise. Formulas show which atoms are joined, and no multiple bonds.", "method": {"program": "PySCF 2.15.1, in Gaussian basis sets with density fitting. Elements beyond Kr have scalar-relativistic core potentials, and lighter ones no relativity.", "search": "The learned potential OrbMol-v2 searched each molecule's shapes, conformers and spins. It sought the path from random guesses with the bonds half made, and by drawing the free molecules together, and followed each saddle down on both sides. Isomers of one complex are taken to interconvert freely.", "structures": "The lowest few forms of each molecule and the lowest path's saddles were relaxed in ωB97X-D3(BJ), in def2-TZVP with def2-SVP on C and H. So were that path's intermediates, and the reactants' complex and the deepest one where the potential binds them by over 34 kJ/mol, in one whole spin. That functional also gave the harmonic vibrations (by finite differences), the dipoles, the Mayer bond orders and the Hirshfeld charges, whose free atoms are spherical, spin-restricted Hartree–Fock ones.", "energies": "Single points on those structures in def2-TZVPD, with no counterpoise correction. ωB97M-V is the main method, and each molecule has the spin that is lowest in it. Open shells are unrestricted, and so is a singlet saddle, pair's complex or molecule with a partly filled d shell, where ωB97X-D3(BJ) finds that lower. Those states were tested for stability only in that functional, from which the others start. The d⁰ molecules of Cr, Ru and Os were tested too, unless a doubt says otherwise, but are taken as open shells only where all four functionals prefer that by 8 kJ/mol or more, since exact exchange favours it. Other singlet molecules are restricted and untested. r²SCAN has no exact exchange, and usually puts barriers too low. Spin–orbit coupling is left out, but for the levels of free O, OH and halogen atoms, which are from separate first-order PBE0 runs in our DFT code.", "CCSD(T)": "On restricted Hartree–Fock orbitals with a frozen core, in def2-TZVPP, plus MP2's change on going to def2-QZVPP. It isn't extrapolated to a complete basis. Transition metals' outer s and p shells, and the d shells of Ga to Br and In to I, are correlated in these valence bases with no counterpoise correction, which overbinds their saddles and complexes (by up to 26 kJ/mol, or 39%, in a few tests in MP2).", "thermal_terms": "Ideal gases at 1 bar, of rigid rotors with unscaled harmonic vibrations, each in one conformer. The entropy of modes under about 100 cm⁻¹ is damped by Grimme's formula. All the methods share these terms.", "rates": "Transition-state theory from the free reactants over each saddle, with Eckart's tunnelling. That is in series with their meeting, as hard spheres 5 Å across, and with the products' parting, by detailed balance with such a meeting (or for a single product, with its falling apart at kT/h). They're forward rates, in the limit of high pressure, with any complex in a steady state. An error of 10 kJ/mol changes one eightfold at 300 °C. The shared entropies' error can be tenfold too, and isn't in the spread."}, "known_errors": ["Against measurements on small molecules, ωB97M-V missed three of our five marks. Its reaction enthalpies are off by 7 kJ/mol on average (8%) in 27 cases with no transition metal, which passed, and by 20 (24%) in 14 with one, which missed. Its 16 rates of abstraction are off threefold on average, which passed. Its 12 other rates are off twentyfold, and their changes between like cases by 106%, which missed. The worst are its only two of transition metals: Ti(NMe2)4 with NH3 is ten million times too slow, for no known reason, and Fe(CO)4 with H2, which changes spin, 20,000 times too fast. Its 20 activation energies are off by 7 kJ/mol (42%), which missed. In that order CCSD(T), which lacks that Ti case, is off by 6%, 16%, elevenfold, eightfold and 21%. Four more cases have no calculated rate. Nearly all the rates are of silanes and germanes, and none is of Mo, W, Ru, Rh or Ir, nor of an exchange between centres, a silylation, an addition to an oxo or a transfer of O.", "In 47 random cases with a rate, most of them small, a separate search from other random starts gave one over ten times higher in 1 (2%), by 300,000 times, and over ten times lower in 2.", "DFT refines only the potential's lowest saddle for a stage, unless that fails. "], "molecules": {"In(CH3)I2": {"spin": "singlet", "reacting_bonds": ["In–C 2.12 Å, order 1.07"], "charges_e": ["In +0.49"], "dipole_D": 2.74, "symmetry_number": 2}, "HI": {"spin": "singlet", "reacting_bonds": ["H–I 1.61 Å, order 0.99"], "dipole_D": 0.51, "symmetry_number": 1}, "InI3": {"spin": "singlet", "reacting_bonds": ["In–I 2.60 Å, order 1.11"], "charges_e": ["In +0.42"], "dipole_D": 0.01, "symmetry_number": 6}, "CH4": {"spin": "singlet", "reacting_bonds": ["H–C 1.10 Å, order 1.00"], "dipole_D": 0.0, "symmetry_number": 12}}, "reaction_enthalpy_at_298_K_kJ_mol": {"ωB97M-V": -139.2, "PW6B95-D3(BJ)": -148.5, "PBE0-D3(BJ)": -144.1, "r²SCAN-D4": -144.3, "CCSD(T)": -142.0, "range": "9.3 kJ/mol, 6% of their mean size", "signs": "agree"}, "of_which_zero_point_kJ_mol": 11.0, "reaction_entropy_at_298_K_J_mol_K": -28.0, "ωB97M-V_reaction_free_energy_at_1_bar_kJ_mol": {"100 °C": -128.8, "200 °C": -125.8, "300 °C": -122.5, "400 °C": -119.2}, "paths": [{"whole_spin": "singlet", "tries": 192, "path": "The lowest found. A lower one may exist.", "stages": [{"saddle_between": "the reactants' complex and the products' complex, by descents in DFT", "imaginary_mode_cm-1": "1128i", "enthalpy_over_the_free_reactants_at_298_K_kJ_mol": {"ωB97M-V": 53.5, "PW6B95-D3(BJ)": 45.8, "PBE0-D3(BJ)": 34.3, "r²SCAN-D4": 31.8, "CCSD(T)": 43.5, "range": "21.7 kJ/mol, 52% of their mean size", "signs": "agree"}, "of_which_zero_point_kJ_mol": -1.3, "entropy_at_298_K_J_mol_K": -151.4, "parting": ["In–C 2.25 Å, order 0.77", "H–I 1.81 Å, order 0.61"], "forming": ["In–I 2.89 Å, order 0.51", "H–C 1.63 Å, order 0.23"], "charge_on_the_first_reactants_atoms_e": -0.03, "structure_Å": "In 0.00 0.00 0.00; C -1.16 1.73 0.85; H -2.06 2.23 0.43; H -1.35 1.51 1.91; H -0.36 2.48 0.75; I 1.47 0.57 -2.08; I 0.74 -1.73 1.81; I -2.61 -0.76 -0.98; H -2.00 0.67 -0.06"}]}], "rates": {"°C": [100, 200, 300, 400], "log10_rate_constant_cm3_per_molecule_and_s": {"ωB97M-V": [-21.5, -19.9, -18.8, -18.0], "PW6B95-D3(BJ)": [-20.4, -19.1, -18.1, -17.4], "PBE0-D3(BJ)": [-18.8, -17.8, -17.1, -16.5], "r²SCAN-D4": [-18.4, -17.5, -16.8, -16.4], "CCSD(T)": [-20.1, -18.8, -17.9, -17.3], "range": [3.1, 2.4, 2.0, 1.6]}, "ωB97M-V_log10_chance_per_collision": [-11.8, -10.3, -9.3, -8.5], "ωB97M-V_limited_at_300_°C_by": "a saddle", "ωB97M-V_tunnelling_factor_at_the_highest_saddle": [2.5, 1.7, 1.4, 1.3]}, "run_times": ["search over shapes, conformers and spins, with the learned potential OrbMol-v2, 4 runs (2 to 7 atoms): 7 to 15 s each on 4 vCPUs (AMD EPYC, Intel Xeon).", "ωB97X-D3(BJ) relaxations and vibrations, and single points in four functionals, in PySCF, 2 runs (4 to 7 atoms): 107 to 374 s each on 8 vCPUs (AMD EPYC).", "ωB97X-D3(BJ) relaxations and vibrations, and single points in four functionals, in PySCF, 2 runs (2 to 5 atoms): 11 to 15 s each on 4 vCPUs (AMD EPYC).", "search for a reaction's path, with the learned potential OrbMol-v2, 2 runs (9 atoms): 142 to 200 s each on 16 vCPUs (AMD EPYC).", "ωB97X-D3(BJ) saddle search and vibrations, and single points in four functionals, in PySCF (9 atoms): 1,126 s on 8 vCPUs (AMD EPYC).", "CCSD(T) in a triple-zeta basis, and MP2 in that and a quadruple-zeta one, in PySCF (9 atoms): 2,016 s on 16 vCPUs (Intel Xeon).", "CCSD(T) in a triple-zeta basis, and MP2 in that and a quadruple-zeta one, in PySCF, 2 runs (4 to 7 atoms): 456 to 901 s each on 8 vCPUs (AMD EPYC).", "CCSD(T) in a triple-zeta basis, and MP2 in that and a quadruple-zeta one, in PySCF, 2 runs (2 to 5 atoms): 5 to 7 s each on 4 vCPUs (AMD EPYC)."]}